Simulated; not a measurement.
{"subject": "Diffusion of C along the Σ5 (210)[001] symmetric tilt boundary of Mo (bcc)", "series": ["Solutes and the host's own atoms diffusing along the Σ5 (210)[001] symmetric tilt boundary of Mo (bcc), in which the moving element changes", "Diffusion of C along grain boundaries of Mo (bcc), in which the boundary changes", "Diffusion of C along the Σ5 (210)[001] symmetric tilt boundary of metals, in which the host changes"], "method": "Plane-wave PAW r²SCAN, at a cutoff of 450 eV, with no spin–orbit coupling, zero-point energy, tunnelling or entropy. The periodic cell has 146 sites and one defect, 7.0 Å from its images. Its size is fixed, as are the atoms at its second boundary, 13.1 Å away. The perfect crystal's cell has 128 sites, and meshes that are about as dense. A learned potential proposed the defect's forms and the hops between them, some of several atoms at once, within about 4.5 Å of the boundary. An optimiser of ours then relaxed on r²SCAN's forces the forms that might be lowest, and the forms and saddles of the lowest routes, aiming at 0.03 eV/Å, on 4 k-points and with a Gaussian smearing of 0.25 eV. Those runs had no spin. Hops in which atoms pass from site to site in a ring round the cell were left out. Each relaxed hop was traced from end to end, in steps that move no atom by more than about 1 Å, so a short one may have no points but its ends and its top. No frequencies were calculated. Each energy is a single point on 24 k-points, with a search for lower electronic states, extrapolated from a smearing of 0.15 eV. There the program solves a few k-points and interpolates to the rest, and the search's trials take a coarser mesh. The other methods are such single points on r²SCAN's deciding structures, on 24 k-points, scaled to their own volume of Mo: PBEsol (390 eV, lengths × 0.9932) and RPBE (390 eV, lengths × 1.008). Lengths, charges and moments are r²SCAN's. A route is a chain of hops that carries C on without end, at least partly along the named direction, and its migration barrier is its highest point over that defect's lowest form. Each activation energy counts from the lowest state in its own cell, so where the boundary binds the mover it can have a higher one than the crystal and still carry more. An activation energy adds the cost of forming that defect from the lowest state of C in the same cell, with the host's atoms taken from or given to the perfect crystal. C was made to travel only as an interstitial.", "known_errors": "In random cases without a gap, a second search, twice as hard and on another potential, changed the easiest direction's value by 0.03 eV on average (2% of the mean value), and by over 0.1 eV in 4 of 32, and the other direction's by 0.02 eV on average (1% of the mean value), and by over 0.1 eV in 3 of 32. In tests, mostly of metals' grain boundaries, a new search in a cell of about twice the area changed the easiest direction's value by 0.15 eV on average (8% of the mean value), and by over 0.1 eV in 7 of 12, and the other direction's by 0.13 eV on average (6% of the mean value), and by over 0.1 eV in 3 of 11. One ordered boundary or interface at 0 K isn't a real one, which is more disordered and has many routes.", "lab_check": "This sort missed its lab check, of activation energies in metals. Differences between guests in one metal were off by 0.41 eV, or 148% of their measured size. Differences between metals' self-diffusion were off by 0.50 eV, or 54% of their measured size. Most guests' measurements are of the triple product, which includes segregation, and were compared with the route's top over the guest in the perfect crystal. The median of three of our higher-energy boundaries stood for a polycrystal. Each was taken in its easiest direction, though a real polycrystal needs the harder ones too.", "clean_boundary": {"method": "r²SCAN", "crystal": "bcc", "sigma": 5, "disorientation_deg": 36.87, "energy_J_m2": 2.16, "excess_volume_A": 0.24, "work_of_separation_J_m2": 4.6, "roomiest_hole_radius_A": 2.07, "roomiest_hole_radius_in_the_bulk_A": 1.76, "repeat_in_coincidence_cells": 4, "found_by": "A search of 8,089 trials on interatomic potentials, ranked by the learned PET-MAD, varied the grains' slide, the boundary's number of atoms and its repeat, at the crystal's composition. r²SCAN relaxed the lowest candidates, and this is the lowest of those that ended soundly, or the simplest that ties with it. Another form lies within 3% of its energy."}, "doubts": ["Some of these results are doubtful; see the notes after them."], "in_the_perfect_crystal": [{"defect": "C on a site", "searched": {"PET-MAD": {"starts": 5, "forms": 1}, "r²SCAN": {"forms": 1}}, "forms": [{"form": "A", "C": {"neighbours_A": {"Mo": [2.12, 2.12, 2.12, 2.12, 2.12]}, "next_atom_beyond_those_A": 3.42, "Voronoi_volume_A3": 13.0, "from_the_nearest_Mo_site_A": 1.31, "Bader_charge_e": -1.35}, "over_the_lowest_form_eV": {"r²SCAN": 0.0}}], "lowest_form_over_the_lowest_state_of_C_here_eV": {"r²SCAN": 1.39, "PBEsol": 1.29, "RPBE": 1.24}}, {"defect": "C as an interstitial", "searched": {"PET-MAD": {"starts": 18, "forms": 1, "paths": 9}, "r²SCAN": {"forms": 1, "paths": 1}}, "forms": [{"form": "A", "C": {"neighbours_A": {"Mo": [1.94, 1.94, 2.18, 2.18, 2.18, 2.18]}, "next_atom_beyond_those_A": 3.54, "Voronoi_volume_A3": 9.2, "Bader_charge_e": -1.55}, "over_the_lowest_form_eV": {"r²SCAN": 0.0}}], "lowest_form_over_the_lowest_state_of_C_here_eV": {"r²SCAN": 0.0, "PBEsol": 0.0, "RPBE": 0.0}, "main_hops": [{"hop": 1, "between_forms": ["A", "A"], "atoms_that_move_A": [["C", 1.58]], "C_at_the_top": {"neighbours_A": {"Mo": [1.98, 1.99, 1.99, 1.99]}, "next_atom_beyond_those_A": 2.82, "Voronoi_volume_A3": 10.2, "Bader_charge_e": -1.39}, "top_over_its_two_ends_eV": {"r²SCAN": [1.32, 1.32]}, "top_over_the_lowest_form_eV": {"r²SCAN": 1.32}}], "lowest_route_in_any_direction": {"hops_in_a_repeat": 2, "repeat_A": 3.15, "highest_hop": 1, "migration_barrier_eV": {"r²SCAN": 1.32, "PBEsol": 1.33, "RPBE": 1.24}}}], "at_the_boundary": [{"defect": "C on a site", "searched": {"PET-MAD": {"starts": 43, "forms": 26}, "r²SCAN": {"forms": 2}}, "forms": [{"form": "A", "C": {"height_A": 1.06, "neighbours_A": {"Mo": [2.24, 2.24, 2.26, 2.27, 2.28, 2.29, 2.31, 2.37]}, "next_atom_beyond_those_A": 3.13, "Voronoi_volume_A3": 9.9, "from_the_nearest_Mo_site_A": 1.29, "Bader_charge_e": -1.51}, "host_atoms_well_off_their_sites": 3, "over_the_lowest_form_eV": {"r²SCAN": 0.0}}], "lowest_form_over_the_lowest_state_of_C_here_eV": {"r²SCAN": 0.29, "PBEsol": 0.25, "RPBE": 0.2}}, {"defect": "C as an interstitial", "searched": {"PET-MAD": {"starts": 224, "forms": 80, "paths": 508}, "r²SCAN": {"forms": 19, "paths": 21, "further_tops_looked_at": 38}}, "forms": [{"form": "A", "C": {"height_A": 1.13, "neighbours_A": {"Mo": [2.21, 2.22, 2.22, 2.22, 2.22, 2.28, 2.29, 2.57]}, "next_atom_beyond_those_A": 3.32, "Voronoi_volume_A3": 9.8, "Bader_charge_e": -1.53}, "over_the_lowest_form_eV": {"r²SCAN": 0.0}}, {"form": "B", "C": {"height_A": 1.13, "neighbours_A": {"Mo": [2.21, 2.22, 2.22, 2.22, 2.22, 2.29, 2.29, 2.56]}, "next_atom_beyond_those_A": 3.32, "Voronoi_volume_A3": 9.8, "Bader_charge_e": -1.53}, "over_the_lowest_form_eV": {"r²SCAN": 0.02}}, {"form": "C", "C": {"height_A": 1.14, "neighbours_A": {"Mo": [2.21, 2.22, 2.22, 2.22, 2.22, 2.28, 2.29, 2.57]}, "next_atom_beyond_those_A": 3.32, "Voronoi_volume_A3": 9.8, "Bader_charge_e": -1.53}, "host_atoms_well_off_their_sites": 5, "over_the_lowest_form_eV": {"r²SCAN": 0.04}}, {"form": "D", "C": {"height_A": 0.62, "neighbours_A": {"Mo": [2.1, 2.1, 2.11, 2.11, 2.12, 2.21]}, "next_atom_beyond_those_A": 3.21, "Voronoi_volume_A3": 9.9, "Bader_charge_e": -1.56}, "over_the_lowest_form_eV": {"r²SCAN": 0.12}}, {"form": "E", "C": {"height_A": 0.62, "neighbours_A": {"Mo": [2.1, 2.1, 2.11, 2.11, 2.12, 2.21]}, "next_atom_beyond_those_A": 3.21, "Voronoi_volume_A3": 9.9, "Bader_charge_e": -1.56}, "host_atoms_well_off_their_sites": 1, "over_the_lowest_form_eV": {"r²SCAN": 0.14}}, {"form": "F", "C": {"height_A": 2.22, "neighbours_A": {"Mo": [1.99, 2.06, 2.15, 2.16, 2.16, 2.16]}, "next_atom_beyond_those_A": 3.4, "Voronoi_volume_A3": 9.6, "Bader_charge_e": -1.54}, "over_the_lowest_form_eV": {"r²SCAN": 0.66}}, {"form": "G", "C": {"height_A": 0.06, "neighbours_A": {"Mo": [2.04, 2.04, 2.14, 2.14, 2.23, 2.24]}, "next_atom_beyond_those_A": 3.28, "Voronoi_volume_A3": 10.1, "Bader_charge_e": -1.53}, "over_the_lowest_form_eV": {"r²SCAN": 0.69}}, {"form": "H", "C": {"height_A": 0.06, "neighbours_A": {"Mo": [2.04, 2.04, 2.14, 2.14, 2.23, 2.24]}, "next_atom_beyond_those_A": 3.28, "Voronoi_volume_A3": 10.1, "Bader_charge_e": -1.53}, "over_the_lowest_form_eV": {"r²SCAN": 0.71}}, {"form": "I", "C": {"height_A": 1.73, "neighbours_A": {"Mo": [2.03, 2.05, 2.07, 2.1, 2.12]}, "next_atom_beyond_those_A": 3.29, "Voronoi_volume_A3": 11.0, "Bader_charge_e": -1.41}, "over_the_lowest_form_eV": {"r²SCAN": 1.09}}, {"form": "J", "C": {"height_A": 0.04, "neighbours_A": {"Mo": [1.98, 2.01, 2.19, 2.2, 2.24, 2.25]}, "next_atom_beyond_those_A": 3.51, "Voronoi_volume_A3": 10.1, "Bader_charge_e": -1.52}, "over_the_lowest_form_eV": {"r²SCAN": 1.09}}, {"form": "K", "C": {"height_A": 0.04, "neighbours_A": {"Mo": [1.98, 2.01, 2.2, 2.2, 2.23, 2.25]}, "next_atom_beyond_those_A": 3.47, "Voronoi_volume_A3": 10.2, "Bader_charge_e": -1.52}, "over_the_lowest_form_eV": {"r²SCAN": 1.09}}, {"form": "L", "C": {"height_A": 0.04, "neighbours_A": {"Mo": [1.98, 2.01, 2.2, 2.2, 2.24, 2.24]}, "next_atom_beyond_those_A": 3.48, "Voronoi_volume_A3": 10.2, "Bader_charge_e": -1.52}, "over_the_lowest_form_eV": {"r²SCAN": 1.11}}, {"form": "M", "C": {"height_A": 1.05, "neighbours_A": {"Mo": [1.96, 1.96, 2.07, 2.1, 2.12]}, "next_atom_beyond_those_A": 3.24, "Voronoi_volume_A3": 10.4, "Bader_charge_e": -1.43}, "over_the_lowest_form_eV": {"r²SCAN": 1.82}}], "lowest_form_over_the_lowest_state_of_C_here_eV": {"r²SCAN": 0.0, "PBEsol": 0.0, "RPBE": 0.0}, "main_hops": [{"hop": 1, "between_forms": ["J", "G"], "atoms_that_move_A": [["C", 1.57]], "C_at_the_top": {"height_A": 0.03, "neighbours_A": {"Mo": [1.97, 1.97]}, "next_atom_beyond_those_A": 2.36, "Voronoi_volume_A3": 11.2, "Bader_charge_e": -1.41}, "top_over_its_two_ends_eV": {"r²SCAN": [0.22, 0.62]}, "top_over_the_lowest_form_eV": {"r²SCAN": 1.31}}, {"hop": 2, "between_forms": ["K", "H"], "atoms_that_move_A": [["C", 1.57]], "C_at_the_top": {"height_A": 0.01, "neighbours_A": {"Mo": [1.97, 1.97]}, "next_atom_beyond_those_A": 2.37, "Voronoi_volume_A3": 11.3, "Bader_charge_e": -1.41}, "top_over_its_two_ends_eV": {"r²SCAN": [0.26, 0.64]}, "top_over_the_lowest_form_eV": {"r²SCAN": 1.35}}, {"hop": 3, "between_forms": ["L", "G"], "atoms_that_move_A": [["C", 1.6]], "C_at_the_top": {"height_A": 0.02, "neighbours_A": {"Mo": [1.97, 1.97]}, "next_atom_beyond_those_A": 2.36, "Voronoi_volume_A3": 11.2, "Bader_charge_e": -1.41}, "top_over_its_two_ends_eV": {"r²SCAN": [0.24, 0.66]}, "top_over_the_lowest_form_eV": {"r²SCAN": 1.35}}, {"hop": 4, "between_forms": ["E", "H"], "atoms_that_move_A": [["C", 1.86], ["Mo", 1.34], ["Mo", 1.27], ["Mo", 1.18], ["Mo", 1.1], ["Mo", 1.08]], "C_at_the_top": {"height_A": 0.3, "neighbours_A": {"Mo": [1.99, 2.03, 2.06, 2.3, 2.4]}, "next_atom_beyond_those_A": 3.0, "Voronoi_volume_A3": 11.8, "Bader_charge_e": -1.35}, "top_over_its_two_ends_eV": {"r²SCAN": [1.24, 0.67]}, "top_over_the_lowest_form_eV": {"r²SCAN": 1.38}}, {"hop": 5, "between_forms": ["B", "D"], "atoms_that_move_A": [["C", 2.97], ["Mo", 1.2], ["Mo", 0.94], ["Mo", 0.94], ["Mo", 0.9], ["Mo", 0.89]], "C_at_the_top": {"height_A": 0.65, "neighbours_A": {"Mo": [1.96, 2.0, 2.12, 2.13]}, "next_atom_beyond_those_A": 2.72, "Voronoi_volume_A3": 11.8, "Bader_charge_e": -1.38}, "top_over_its_two_ends_eV": {"r²SCAN": [1.43, 1.34]}, "top_over_the_lowest_form_eV": {"r²SCAN": 1.45}}, {"hop": 6, "between_forms": ["I", "F"], "atoms_that_move_A": [["C", 2.04]], "C_at_the_top": {"height_A": 2.4, "neighbours_A": {"Mo": [2.0, 2.0]}, "next_atom_beyond_those_A": 2.26, "Voronoi_volume_A3": 11.4, "Bader_charge_e": -1.35}, "top_over_its_two_ends_eV": {"r²SCAN": [0.55, 0.97]}, "top_over_the_lowest_form_eV": {"r²SCAN": 1.63}}, {"hop": 7, "between_forms": ["F", "M"], "atoms_that_move_A": [["C", 1.36]], "C_at_the_top": {"height_A": 1.31, "neighbours_A": {"Mo": [1.97, 1.98, 2.01, 2.14, 2.3]}, "next_atom_beyond_those_A": 3.0, "Voronoi_volume_A3": 10.7, "Bader_charge_e": -1.41}, "top_over_its_two_ends_eV": {"r²SCAN": [1.23, 0.07]}, "top_over_the_lowest_form_eV": {"r²SCAN": 1.89}}, {"hop": 8, "between_forms": ["M", "B"], "atoms_that_move_A": [["C", 1.73]], "C_at_the_top": {"height_A": 0.99, "neighbours_A": {"Mo": [1.95, 1.96, 2.06, 2.08]}, "next_atom_beyond_those_A": 2.44, "Voronoi_volume_A3": 10.4, "Bader_charge_e": -1.44}, "top_over_its_two_ends_eV": {"r²SCAN": [0.1, 1.89]}, "top_over_the_lowest_form_eV": {"r²SCAN": 1.92}}], "lowest_route_along_[001]": {"highest_hop": 4, "migration_barrier_eV": {"r²SCAN": 1.38, "PBEsol": 1.51, "RPBE": 1.32}}, "lowest_route_along_[1-20]": {"hops_in_a_repeat": 5, "repeat_A": {"[001]": 0.0, "[1-20]": 7.04}, "highest_hop": 8, "migration_barrier_eV": {"r²SCAN": 1.92, "PBEsol": 1.99, "RPBE": 1.72}}}], "result": {"in the perfect crystal": {"carried_in_r²SCAN_by": "C as an interstitial", "activation_energy_eV": {"r²SCAN": 1.32, "PBEsol": 1.33, "RPBE": 1.24}}, "along [001]": {"carried_in_r²SCAN_by": "C as an interstitial", "activation_energy_eV": {"r²SCAN": 1.38, "PBEsol": 1.51, "RPBE": 1.32}}, "along [1-20]": {"carried_in_r²SCAN_by": "C as an interstitial", "activation_energy_eV": {"r²SCAN": 1.92, "PBEsol": 1.99, "RPBE": 1.72}}, "segregation_energy_eV_negative_if_bound": {"r²SCAN": -2.31, "PBEsol": -2.34, "RPBE": -2.1}, "easiest_top_over_the_lowest_state_in_the_perfect_crystal_eV": {"r²SCAN": -0.92, "PBEsol": -0.83, "RPBE": -0.78}, "easiest_direction_less_the_perfect_crystal_eV": {"r²SCAN": 0.06, "PBEsol": 0.18, "RPBE": 0.08}, "agreement": "The methods agree on the sign. In r²SCAN, PBEsol and RPBE the activation energy is higher along the boundary. They span 0.12 eV, or 67% of the largest.", "with_the_segregation_energy_counted": {"about": "That difference plus the segregation energy is the change in the activation energy of the flux of C, while it's dilute and in equilibrium with the perfect crystal. A strongly bound one soon fills its sites, and then gains less.", "easiest_direction_less_the_perfect_crystal_eV": {"r²SCAN": -2.24, "PBEsol": -2.17, "RPBE": -2.02}, "agreement": "The methods agree on the sign. In r²SCAN, PBEsol and RPBE that flux has a lower activation energy along the boundary. They span 0.22 eV, or 10% of the largest."}, "log10_rates": {"about": "The common logarithm of (kT/h) exp(−E/kT), per second, with that activation energy as E. The prefactor is assumed, and entropies and correlation are left out, so it may be off by a few powers of ten.", "at_100_C": {"easiest direction": {"r²SCAN": -5.7, "PBEsol": -7.5, "RPBE": -4.9, "spread": 2.6}, "perfect crystal": {"r²SCAN": -4.9, "PBEsol": -5.1, "RPBE": -3.9, "spread": 1.2}}, "at_400_C": {"easiest direction": {"r²SCAN": 2.8, "PBEsol": 1.8, "RPBE": 3.3, "spread": 1.5}, "perfect crystal": {"r²SCAN": 3.3, "PBEsol": 3.2, "RPBE": 3.9, "spread": 0.7}}}}, "structures": {"of": "C as an interstitial, at the boundary, relaxed in r²SCAN", "cell_A": [[12.6031, 0.0, 0.0], [0.0, 7.0453, 0.0], [0.0, 0.0, 26.1918]], "boundary_at_z_A": 13.1, "symbols": "Mo Mo Mo Mo Mo Mo Mo Mo Mo Mo Mo Mo Mo Mo Mo Mo Mo Mo Mo Mo Mo Mo Mo Mo Mo Mo Mo Mo Mo Mo Mo Mo Mo Mo Mo Mo Mo Mo Mo Mo Mo Mo Mo Mo Mo Mo Mo Mo Mo Mo Mo Mo Mo Mo Mo Mo Mo Mo Mo Mo Mo Mo Mo Mo Mo Mo Mo Mo Mo Mo Mo Mo Mo Mo Mo Mo Mo Mo Mo Mo Mo Mo Mo Mo Mo Mo Mo Mo Mo Mo Mo Mo Mo Mo Mo Mo Mo Mo Mo Mo Mo Mo Mo Mo Mo Mo Mo Mo Mo Mo Mo Mo Mo Mo Mo Mo Mo Mo Mo Mo Mo Mo Mo Mo Mo Mo Mo Mo Mo Mo Mo Mo Mo Mo Mo Mo Mo Mo Mo Mo Mo Mo Mo Mo Mo Mo C", "lowest_form_A": [[9.45, 1.68, 0.0], [4.4, 1.76, 0.13], [6.96, 1.77, 0.29], [11.81, 4.15, 1.01], [2.4, 4.18, 1.03], [8.64, 4.18, 1.04], [5.54, 4.22, 1.05], [0.78, 6.44, 1.41], [10.29, 6.4, 1.43], [3.93, 6.38, 1.48], [7.13, 6.35, 1.51], [11.78, 6.35, 24.68], [2.38, 6.38, 24.72], [8.61, 6.4, 24.76], [5.52, 6.44, 24.79], [0.76, 4.22, 25.15], [10.26, 4.18, 25.15], [3.9, 4.18, 25.16], [7.09, 4.15, 25.18], [11.94, 1.77, 25.9], [1.9, 1.76, 26.06], [11.82, 1.41, 2.28], [2.42, 1.4, 2.37], [8.66, 1.38, 2.45], [5.53, 1.37, 2.48], [0.81, 3.51, 3.02], [10.24, 3.51, 3.04], [3.97, 3.52, 3.06], [7.09, 3.51, 3.09], [11.83, 5.65, 3.67], [2.38, 5.64, 3.7], [8.68, 5.63, 3.72], [5.53, 5.63, 3.74], [0.8, 0.67, 4.4], [10.26, 0.67, 4.42], [3.94, 0.67, 4.44], [7.1, 0.67, 4.46], [11.83, 2.8, 5.11], [2.37, 2.8, 5.13], [8.68, 2.8, 5.16], [5.52, 2.81, 5.18], [0.8, 4.91, 5.82], [10.26, 4.9, 5.82], [3.94, 4.91, 5.84], [7.1, 4.91, 5.86], [11.82, 7.01, 6.51], [2.37, -0.03, 6.53], [8.68, 7.01, 6.56], [5.52, -0.03, 6.57], [0.79, 2.07, 7.23], [10.25, 2.07, 7.25], [3.94, 2.07, 7.26], [7.1, 2.05, 7.26], [11.82, 4.18, 7.91], [2.37, 4.18, 7.92], [8.68, 4.18, 7.94], [5.52, 4.18, 7.95], [0.79, 6.32, 8.64], [10.24, 6.31, 8.65], [3.95, 6.31, 8.66], [7.1, 6.3, 8.69], [11.82, 1.35, 9.36], [2.36, 1.35, 9.37], [8.68, 1.31, 9.41], [5.51, 1.31, 9.41], [0.79, 3.49, 10.01], [10.26, 3.47, 10.02], [3.93, 3.48, 10.02], [7.09, 3.42, 9.97], [11.81, 5.62, 10.63], [2.37, 5.62, 10.63], [8.63, 5.55, 10.78], [5.56, 5.55, 10.79], [0.79, 0.69, 11.6], [10.19, 0.6, 11.65], [3.99, 0.6, 11.66], [7.09, 0.61, 11.75], [11.82, 2.83, 12.05], [2.35, 2.83, 12.05], [8.69, 2.81, 12.06], [5.49, 2.81, 12.06], [0.78, 5.26, 12.79], [10.9, 5.4, 13.08], [3.27, 5.4, 13.09], [8.42, 5.38, 13.41], [5.74, 5.37, 13.41], [0.78, 2.93, 14.1], [10.21, 2.93, 14.12], [3.96, 2.93, 14.12], [7.08, 2.94, 14.12], [11.85, 0.67, 14.53], [2.32, 0.67, 14.53], [8.69, 0.78, 14.6], [5.48, 0.78, 14.6], [0.78, 5.67, 15.37], [10.21, 5.71, 15.55], [3.95, 5.71, 15.56], [7.08, 5.74, 15.61], [11.8, 3.57, 16.14], [2.36, 3.57, 16.14], [8.64, 3.58, 16.18], [5.52, 3.58, 16.18], [0.78, 1.42, 16.76], [10.23, 1.45, 16.82], [3.92, 1.45, 16.82], [7.08, 1.47, 16.83], [11.81, 6.4, 17.52], [2.35, 6.4, 17.53], [8.66, 6.41, 17.57], [5.5, 6.41, 17.58], [0.78, 4.26, 18.21], [10.23, 4.26, 18.26], [3.93, 4.26, 18.27], [7.08, 4.26, 18.3], [11.8, 2.15, 18.92], [2.35, 2.15, 18.92], [8.65, 2.15, 18.95], [5.5, 2.15, 18.96], [0.78, 0.04, 19.61], [10.22, 7.09, 19.65], [3.92, 0.04, 19.66], [7.07, 7.09, 19.69], [11.8, 4.98, 20.34], [2.35, 4.98, 20.35], [8.65, 4.97, 20.38], [5.5, 4.97, 20.39], [0.77, 2.87, 21.0], [10.22, 2.86, 21.03], [3.92, 2.86, 21.05], [7.07, 2.86, 21.09], [11.8, 0.72, 21.73], [2.35, 0.72, 21.75], [8.64, 0.72, 21.78], [5.5, 0.72, 21.79], [0.78, 5.68, 22.46], [10.22, 5.68, 22.48], [3.92, 5.68, 22.5], [7.07, 5.69, 22.54], [11.81, 3.55, 23.1], [2.33, 3.55, 23.12], [8.66, 3.55, 23.15], [5.49, 3.54, 23.16], [0.77, 1.4, 23.71], [10.24, 1.41, 23.74], [3.87, 1.42, 23.82], [7.08, 1.43, 23.92], [7.09, 4.34, 11.97]], "top_of_the_easiest_route_A": [[9.45, 1.68, 0.0], [4.4, 1.76, 0.13], [6.96, 1.77, 0.29], [11.81, 4.15, 1.01], [2.4, 4.18, 1.03], [8.64, 4.18, 1.04], [5.54, 4.22, 1.05], [0.78, 6.44, 1.41], [10.29, 6.4, 1.43], [3.93, 6.38, 1.48], [7.13, 6.35, 1.51], [11.78, 6.35, 24.68], [2.38, 6.38, 24.72], [8.61, 6.4, 24.76], [5.52, 6.44, 24.79], [0.76, 4.22, 25.15], [10.26, 4.18, 25.15], [3.9, 4.18, 25.16], [7.09, 4.15, 25.18], [11.94, 1.77, 25.9], [1.9, 1.76, 26.06], [11.82, 1.41, 2.27], [2.42, 1.4, 2.36], [8.66, 1.38, 2.44], [5.53, 1.38, 2.48], [0.81, 3.52, 3.02], [10.24, 3.52, 3.03], [3.98, 3.52, 3.06], [7.1, 3.52, 3.08], [11.83, 5.66, 3.66], [2.38, 5.66, 3.69], [8.68, 5.64, 3.72], [5.53, 5.64, 3.73], [0.8, 0.68, 4.39], [10.26, 0.68, 4.41], [3.95, 0.68, 4.44], [7.1, 0.68, 4.45], [11.83, 2.82, 5.1], [2.37, 2.82, 5.12], [8.68, 2.82, 5.16], [5.53, 2.83, 5.18], [0.8, 4.92, 5.8], [10.25, 4.92, 5.81], [3.95, 4.93, 5.83], [7.1, 4.93, 5.85], [11.82, 7.03, 6.49], [2.37, -0.01, 6.52], [8.68, 7.03, 6.55], [5.52, -0.02, 6.55], [0.8, 2.09, 7.22], [10.26, 2.09, 7.23], [3.95, 2.09, 7.25], [7.09, 2.1, 7.25], [11.83, 4.2, 7.89], [2.37, 4.2, 7.9], [8.68, 4.19, 7.94], [5.52, 4.2, 7.96], [0.8, 6.33, 8.62], [10.25, 6.33, 8.63], [3.96, 6.33, 8.65], [7.1, 6.33, 8.67], [11.83, 1.37, 9.33], [2.37, 1.38, 9.36], [8.68, 1.37, 9.37], [5.5, 1.37, 9.37], [0.79, 3.5, 10.0], [10.27, 3.48, 10.02], [3.92, 3.49, 10.03], [7.1, 3.48, 10.04], [11.84, 5.63, 10.62], [2.36, 5.63, 10.62], [8.73, 5.54, 10.68], [5.47, 5.59, 10.77], [0.8, 0.69, 11.56], [10.22, 0.64, 11.55], [3.96, 0.64, 11.64], [7.03, 0.62, 11.56], [11.84, 2.81, 12.04], [2.34, 2.85, 12.06], [8.7, 2.9, 12.09], [5.49, 2.86, 12.06], [3.27, 5.37, 13.06], [13.37, 5.28, 12.79], [5.75, 5.28, 13.34], [10.86, 5.23, 13.03], [8.34, 5.43, 13.29], [0.78, 2.91, 14.11], [10.2, 2.91, 14.18], [3.96, 2.89, 14.14], [7.08, 2.92, 14.16], [11.85, 0.63, 14.57], [2.32, 0.64, 14.52], [8.68, 0.77, 14.82], [5.45, 0.73, 14.64], [0.78, 5.65, 15.37], [10.19, 5.7, 15.51], [3.96, 5.68, 15.53], [7.08, 5.72, 15.6], [11.79, 3.55, 16.14], [2.36, 3.54, 16.13], [8.63, 3.58, 16.21], [5.52, 3.55, 16.19], [0.78, 1.4, 16.77], [10.25, 1.43, 16.88], [3.92, 1.42, 16.82], [7.06, 1.44, 16.89], [11.81, 6.38, 17.53], [2.34, 6.38, 17.52], [8.65, 6.38, 17.61], [5.49, 6.38, 17.58], [0.78, 4.24, 18.22], [10.23, 4.25, 18.27], [3.92, 4.24, 18.27], [7.07, 4.25, 18.32], [11.81, 2.14, 18.93], [2.35, 2.13, 18.93], [8.65, 2.14, 18.98], [5.49, 2.13, 18.97], [0.78, 0.02, 19.61], [10.22, 7.07, 19.66], [3.92, 0.02, 19.66], [7.07, 7.07, 19.71], [11.8, 4.96, 20.35], [2.35, 4.96, 20.35], [8.65, 4.96, 20.4], [5.5, 4.96, 20.4], [0.77, 2.85, 21.0], [10.22, 2.85, 21.04], [3.92, 2.85, 21.06], [7.07, 2.85, 21.1], [11.8, 0.71, 21.74], [2.35, 0.71, 21.75], [8.64, 0.71, 21.79], [5.5, 0.71, 21.8], [0.78, 5.67, 22.45], [10.22, 5.67, 22.48], [3.92, 5.68, 22.5], [7.07, 5.68, 22.54], [11.81, 3.54, 23.11], [2.33, 3.55, 23.13], [8.66, 3.54, 23.16], [5.49, 3.54, 23.17], [0.77, 1.39, 23.71], [10.24, 1.4, 23.75], [3.87, 1.42, 23.82], [7.08, 1.43, 23.92], [8.59, 0.61, 12.8]]}, "notes_on_the_results": {"doubts": ["For C as an interstitial, at the boundary: its highest hop along [001] moves 6 atoms at once, by 7.8 Å in all, in a cell only 7.0 Å wide, so its barrier may depend on that width."]}, "run_times": ["search for forms and paths on the learned potential PET-MAD, 24 runs (128 to 147 atoms): 3 to 2,012 s each on 8 vCPUs (AMD EPYC, AMD EPYC 9755, Intel Xeon).", "search for forms and paths on the learned potential PET-MAD, 2 runs (147 atoms): 67 to 6,957 s each on 16 vCPUs (AMD EPYC, AMD EPYC 9755).", "r²SCAN relaxations of forms, paths and saddles in the DFT code, 44 runs (128 to 147 atoms): 190 to 6,299 s each on 8 vCPUs (AMD EPYC, Intel Xeon).", "r²SCAN single point, with a search for lower electronic states, in the DFT code, 25 runs (128 to 147 atoms): 32 to 61 s each on one H100.", "PBEsol stresses of the perfect crystal, for its lattice, in the DFT code (1 atoms): 5 s on 16 vCPUs (AMD EPYC).", "PBEsol single point, with a search for lower electronic states, in the DFT code, 10 runs (128 to 147 atoms): 25 to 42 s each on one H100.", "RPBE stresses of the perfect crystal, for its lattice, in the DFT code (1 atoms): 4 s on 16 vCPUs (AMD EPYC).", "RPBE single point, with a search for lower electronic states, in the DFT code, 10 runs (128 to 147 atoms): 18 to 38 s each on one H100.", "r²SCAN relaxations of forms, paths and saddles in the DFT code, 26 runs (147 atoms): 2 to 54 s each on one H100.", "force constants on the learned potential PET-MAD, from which DFT's optimiser starts, 10 runs (147 atoms): 33 to 72 s each on 8 vCPUs (AMD EPYC 9755).", "r²SCAN single point, with a search for lower electronic states, in the DFT code (146 atoms): 46 s on one H200.", "PBEsol single point, with a search for lower electronic states, in the DFT code (146 atoms): 737 s on 16 vCPUs (Intel Xeon 6975P-C).", "RPBE single point, with a search for lower electronic states, in the DFT code (146 atoms): 553 s on 16 vCPUs (Intel Xeon 6975P-C).", "r²SCAN single point, with a search for lower electronic states, in the DFT code (128 atoms): 265 s on 16 vCPUs (AMD EPYC).", "PBEsol single point, with a search for lower electronic states, in the DFT code (128 atoms): 24 s on one H200.", "RPBE single point, with a search for lower electronic states, in the DFT code (128 atoms): 18 s on one H200."]}